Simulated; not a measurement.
{"material": "I-42m NiSi₃P₄(100) on I4/mmm Ba₄Sb₂O(001)", "family": "junctions of semiconductors and insulators", "design": {"substrate": "Ba4Sb2O", "film": "NiSi3P4", "fit": 1}, "method": "One abrupt interface between two stoichiometric slabs in vacuum, at 0 K, with the film strained to the substrate. Indices are on the axes of each space group's standard setting. Each crystal was relaxed beforehand in r²SCAN+rVV10 in VASP. The learned potential PET-MAD ranked its faces and endings, and with D3 chose the arrangement, and but for magnetic metals and some other magnets set the film's thinning and inner displacements and each slab's far face, which DFT holds as they are. r²SCAN+rVV10 in our DFT code (PAW, 480 eV, dipole correction) relaxed up to 6 Å on each side of the interface, and the same atoms of each slab alone, for up to three pairs of endings. The values are those of the pair with the highest work of separation less the cost of its two cuts, which is the potential's less what the bare slabs gain in DFT. Band edges are those of the unstrained bulk crystals in HSE06, plus any spin–orbit shift from r²SCAN in VASP, lined up by the atoms' potentials in each slab's middle, and followed to the interface along any field there.", "check_against_measurements": {"summary": "The valence offsets were compared with published measurements on 103 pairs, whatever face was measured, and the conduction offsets on 40, many of them derived from measured gaps. They were 0.91 and 0.93 eV off (root mean square). Half of the valence offsets were within 0.38 eV, but 19 missed by over 1 eV, and the worst by 3.9 eV. Sorted afterwards, those with a face that is said to be made neutral by a partly filled plane, or with a warning of a field, did no better than predicting no change, and those with a gap of over 6 eV were about 1.2 eV off. The work and the dipole are unchecked. About a fifth of the library was added after this comparison: most of its magnets, ordered alloys and semimetals, every crystal of over 24 atoms, and those with Pr, Nd or a noble gas.", "properties": {"valence offset": {"bar": "missed, with a mean error in a change of 0.92 eV, against a bar of 0.35 and 1.76 for predicting no change", "least_change_taken_as_resolved": "0.95 eV"}, "conduction offset": {"bar": "missed, with a mean error in a change of 0.70 eV, against a bar of 0.35 and 1.42 for predicting no change", "least_change_taken_as_resolved": "0.95 eV"}}}, "warnings": ["Nothing tests how far the two crystals would react in time, or whether this interface could be grown. Other faces, endings or oxygen contents can give very different values."], "caution": "Some of these results are doubtful; see the notes after them.", "substrate": {"formula": "Ba4Sb2O", "space_group": "I4/mmm", "lattice_lengths_A": [5.251, 5.251, 18.231], "face": "(001)", "cells_in_the_ending": 1, "outer_planes_before_relaxing": "Ba, Sb at 0.6 Å", "on_the_relaxed_bare_face": "each element's outermost atom lies at a depth of 0.0 Å for Ba, 0.5 Å for Sb and 2.6 Å for O", "hse06_gap_eV": 0.96, "r2scan_rvv10_gap_without_spin_orbit_coupling_eV": 0.91, "spin_orbit_coupling_included": true, "bare_ionisation_energy_eV": 3.44, "bare_electron_affinity_eV": 2.49}, "film": {"formula": "NiSi3P4", "space_group": "I-42m", "lattice_lengths_A": [5.155, 5.155, 10.338], "face": "(100)", "cells_in_the_ending": 1, "outer_planes_before_relaxing": "P₂, NiSi₃ at 1.3 Å, P₄ at 2.6 Å (the cut goes through a plane of P₄, and leaves it partly filled, with P₂)", "on_the_relaxed_bare_face": "each element's outermost atom lies at a depth of 0.0 Å for P, 1.1 Å for Si and 1.3 Å for Ni", "note": "The lattice lengths are the unstrained crystal's, and the bare levels the strained film's.", "hse06_gap_eV": 0.91, "r2scan_rvv10_gap_without_spin_orbit_coupling_eV": 0.42, "spin_orbit_coupling_included": false, "bare_ionisation_energy_eV": 5.68, "bare_electron_affinity_eV": 4.77}, "fit": "1 cell of NiSi₃P₄(100) on 2 of Ba₄Sb₂O(001), with [010] along [010], in 55.2 Å² and 114 atoms; the film is strained by +1.9% and +1.6% in the plane and −1.9% along its normal", "values": {"valence_offset_eV": -0.15, "conduction_offset_eV": -0.2, "work_of_separation_J_per_m2": 0.96, "shortest_distance_across_A": 2.6, "interface_dipole_eV": 2.08, "alignment": "staggered (type II), with the lower conduction edge in NiSi₃P₄ and the higher valence edge in Ba₄Sb₂O"}, "standard_errors": {}, "definitions": {"valence_offset_eV": "The film's valence edge less the substrate's.", "conduction_offset_eV": "The film's conduction edge less the substrate's.", "work_of_separation_J_per_m2": "The energy to part the interface into two relaxed slabs, with the film still strained.", "shortest_distance_across_A": "The shortest distance between an atom of the substrate and one of the film.", "interface_dipole_eV": "How far joining raises the film's levels against the substrate's, from where a common vacuum level puts them."}, "search": ["the learned potential PET-MAD, with D3's dispersion, relaxed 32 placings of 2 pairs of endings, and has a work of separation of 1.08 J/m² for this one", "Ba₄Sb₂O ends, before relaxing and in one cell of its face, in Ba, Sb at 0.6 Å", "NiSi₃P₄ ends, before relaxing and in one cell of its face, in P₂, NiSi₃ at 1.3 Å, P₄ at 2.6 Å (the cut goes through a plane of P₄, and leaves it partly filled, with P₂)"], "other_endings": ["in the same DFT with NiSi₃P₄ ending in another arrangement of the same planes, which ranks 0.41 J/m² behind: valence offset −0.35 eV, conduction offset −0.39 eV, dipole +1.59 eV and work of separation 0.48 J/m², with a bare ionisation energy of 5.38 eV for NiSi₃P₄ and P–Sb nearest across (its joined cell's furthest atom, of Ba, moved 1.25 Å; less sure, for next to no gap in the joined cell, states deep in a bare slab's gap, a rearranged joined cell, a rearranged bare slab and the start of a reaction or of mixing)"], "bonding": "shortest distance across 2.60 Å (P–Sb, the film's atom first); contacts within 1.17 times their covalent radii and 0.7 Å of both atoms' shortest: P–Sb 1.8 per nm² at 2.60 Å, Si–Sb 1.8 per nm² at 2.60 Å, P–Ba 9.1 per nm² at 2.98–3.56 Å, Ni–Ba 3.6 per nm² at 3.04–3.73 Å, Si–Ba 1.8 per nm² at 3.68 Å", "structure": {"cell_A": [[5.251, 0.0, 0.0], [0.0, 10.503, 0.0], [0.0, 0.0, 64.0]], "symbols": "Ba Sb Ba Ba O Sb Ba Ba Sb Ba Ba O Sb Ba Ba Sb Ba Ba O Sb Ba Ba Sb Ba Ba O Sb Ba Ba Sb Ba Ba O Sb Ba Ba Sb Ba Ba O Sb Ba P P Ni Si Si Si P P P P Ni Si Si Si P P P P Ni Si Si Si P P P P Ni Si Si Si P P P P Ni Si Si Si P P P P Ni Si Si Si P P P P Ni Si Si Si P P P P Ni Si Si Si P P P P Ni Si Si Si P P", "substrate_atoms": 42, "positions_from_the_learned_potential_A": [[5.25, 5.25, 7.65], [2.63, 2.63, 8.22], [2.62, 10.5, 10.64], [0.0, 2.63, 10.64], [0.01, 0.0, 10.29], [2.63, 2.63, 13.27], [0.0, 0.0, 13.87], [2.63, 2.63, 16.77], [5.25, 5.25, 17.37], [0.0, 2.63, 19.88], [2.63, 0.0, 19.88], [2.63, 2.63, 19.88], [0.0, 0.0, 22.39], [2.63, 2.63, 22.99], [5.25, 5.25, 25.89], [2.63, 2.63, 26.49], [2.61, 10.5, 29.03], [5.23, 2.53, 28.97], [5.25, 10.5, 28.5], [2.63, 2.58, 31.42], [3.61, 10.45, 33.87], [5.25, 0.0, 7.65], [2.63, 7.88, 8.22], [2.62, 5.25, 10.64], [0.0, 7.88, 10.64], [0.01, 5.25, 10.29], [2.63, 7.88, 13.27], [0.0, 5.25, 13.87], [2.63, 7.88, 16.77], [5.25, 10.5, 17.37], [0.0, 7.88, 19.88], [2.63, 5.25, 19.88], [2.63, 7.88, 19.88], [0.0, 5.25, 22.39], [2.63, 7.88, 22.99], [5.25, 10.5, 25.89], [2.63, 7.88, 26.49], [2.68, 5.25, 28.81], [0.01, 7.97, 28.97], [0.06, 5.26, 28.88], [2.8, 7.85, 31.45], [0.32, 5.27, 31.68], [0.77, 5.21, 56.35], [4.5, 6.92, 56.3], [4.83, 8.47, 54.78], [5.03, 3.59, 54.99], [3.19, 1.76, 55.43], [2.68, 6.13, 55.2], [4.17, 10.49, 54.12], [1.48, 7.79, 54.11], [3.83, 4.94, 53.6], [1.53, 2.61, 53.88], [2.61, 3.73, 52.33], [2.87, 9.1, 52.84], [0.01, 6.55, 52.81], [0.29, 1.14, 52.72], [1.36, 5.21, 51.44], [4.12, 2.48, 51.45], [1.48, 10.27, 51.39], [4.11, 7.86, 51.38], [0.16, 9.06, 50.17], [0.15, 3.81, 50.16], [2.78, 1.19, 50.16], [2.78, 6.43, 50.17], [4.13, 10.31, 48.95], [1.43, 7.81, 48.95], [4.05, 5.07, 48.85], [1.51, 2.56, 48.85], [2.78, 3.81, 47.64], [2.78, 9.06, 47.64], [0.15, 6.44, 47.64], [0.15, 1.18, 47.64], [1.51, 5.06, 46.42], [4.05, 2.56, 46.42], [1.43, 10.32, 46.32], [4.13, 7.81, 46.32], [0.16, 9.06, 45.11], [0.15, 3.81, 45.11], [2.78, 1.19, 45.11], [2.78, 6.43, 45.11], [4.13, 10.31, 43.9], [1.43, 7.81, 43.89], [4.05, 5.07, 43.8], [1.51, 2.56, 43.8], [2.78, 3.81, 42.58], [2.78, 9.06, 42.58], [0.15, 6.44, 42.58], [0.15, 1.18, 42.58], [1.51, 5.06, 41.37], [4.05, 2.56, 41.37], [1.43, 10.32, 41.27], [4.13, 7.81, 41.27], [0.16, 9.06, 40.06], [0.15, 3.81, 40.06], [2.78, 1.19, 40.05], [2.78, 6.43, 40.06], [4.13, 10.32, 38.85], [1.45, 7.84, 38.87], [4.03, 5.06, 38.74], [1.53, 2.56, 38.74], [2.85, 3.75, 37.53], [2.73, 9.12, 37.48], [0.14, 6.49, 37.59], [0.13, 1.2, 37.5], [1.5, 5.1, 36.49], [4.09, 2.47, 36.16], [1.47, 10.45, 36.21], [4.15, 7.84, 36.21], [0.6, 8.73, 35.23], [0.25, 3.86, 35.07], [2.31, 3.16, 33.93], [2.62, 6.51, 35.12], [1.37, 7.57, 33.59], [3.73, 4.92, 34.0]], "relaxed_positions_A": [[5.25, 5.25, 7.65], [2.63, 2.63, 8.22], [2.62, 10.5, 10.64], [0.0, 2.63, 10.64], [0.01, 0.0, 10.29], [2.63, 2.63, 13.27], [0.0, 0.0, 13.87], [2.63, 2.63, 16.77], [5.25, 5.25, 17.37], [0.0, 2.63, 19.88], [2.63, 0.0, 19.88], [2.63, 2.63, 19.88], [0.0, 0.0, 22.39], [2.63, 2.63, 22.99], [5.25, 5.25, 25.89], [2.63, 2.63, 26.49], [2.62, 10.5, 29.0], [5.24, 2.53, 28.99], [5.25, 10.5, 28.47], [2.62, 2.53, 31.44], [3.58, 10.41, 33.83], [5.25, 0.0, 7.65], [2.63, 7.88, 8.22], [2.62, 5.25, 10.64], [0.0, 7.88, 10.64], [0.01, 5.25, 10.29], [2.63, 7.88, 13.27], [0.0, 5.25, 13.87], [2.63, 7.88, 16.77], [5.25, 10.5, 17.37], [0.0, 7.88, 19.88], [2.63, 5.25, 19.88], [2.63, 7.88, 19.88], [0.0, 5.25, 22.39], [2.63, 7.88, 22.99], [5.25, 10.5, 25.89], [2.63, 7.88, 26.49], [2.69, 5.24, 28.81], [0.03, 7.97, 28.96], [0.06, 5.25, 28.85], [2.82, 7.83, 31.4], [0.34, 5.29, 31.7], [0.74, 5.23, 56.4], [4.48, 6.93, 56.35], [4.8, 8.48, 54.83], [5.01, 3.6, 55.04], [3.17, 1.78, 55.48], [2.66, 6.15, 55.25], [4.15, 10.5, 54.17], [1.46, 7.81, 54.16], [3.81, 4.95, 53.65], [1.51, 2.63, 53.94], [2.58, 3.74, 52.38], [2.85, 9.12, 52.89], [-0.02, 6.56, 52.87], [0.26, 1.15, 52.77], [1.33, 5.22, 51.49], [4.09, 2.49, 51.5], [1.46, 10.28, 51.44], [4.08, 7.88, 51.43], [0.13, 9.08, 50.22], [0.13, 3.83, 50.22], [2.76, 1.21, 50.22], [2.76, 6.45, 50.22], [4.11, 10.33, 49.0], [1.4, 7.82, 49.0], [4.03, 5.08, 48.9], [1.48, 2.58, 48.9], [2.76, 3.83, 47.69], [2.76, 9.08, 47.69], [0.13, 6.46, 47.69], [0.13, 1.2, 47.69], [1.48, 5.08, 46.48], [4.03, 2.57, 46.47], [1.4, 10.33, 46.38], [4.11, 7.83, 46.37], [0.13, 9.08, 45.16], [0.13, 3.83, 45.16], [2.76, 1.21, 45.16], [2.76, 6.45, 45.16], [4.11, 10.33, 43.95], [1.4, 7.82, 43.95], [4.03, 5.08, 43.85], [1.48, 2.58, 43.85], [2.76, 3.83, 42.64], [2.76, 9.08, 42.63], [0.13, 6.46, 42.63], [0.13, 1.2, 42.64], [1.48, 5.08, 41.42], [4.03, 2.57, 41.42], [1.4, 10.33, 41.32], [4.11, 7.83, 41.32], [0.13, 9.08, 40.11], [0.13, 3.83, 40.11], [2.76, 1.21, 40.11], [2.76, 6.45, 40.11], [4.1, 10.33, 38.87], [1.43, 7.85, 38.91], [4.0, 5.07, 38.79], [1.5, 2.56, 38.78], [2.81, 3.78, 37.55], [2.69, 9.14, 37.52], [0.11, 6.5, 37.65], [0.11, 1.2, 37.52], [1.45, 5.14, 36.49], [4.06, 2.51, 36.21], [1.42, 10.44, 36.2], [4.12, 7.85, 36.25], [0.51, 8.76, 35.17], [0.23, 3.86, 35.09], [2.3, 3.15, 33.95], [2.62, 6.51, 35.12], [1.42, 7.64, 33.59], [3.71, 4.92, 33.98]], "largest_force_eV_per_A": 0.052}, "notes_on_the_results": {"known_limit": "Our DFT code often warns that a k-mesh, which is shifted off Γ, lacks the crystal's symmetry. For 107 bulk crystals with that warning, the HSE06 gaps were within 0.1 eV of VASP's. Its effect on the slabs is untested. ", "warnings": ["Alone, the slab of NiSi₃P₄ carries a field, by which its bare levels were moved 0.17 eV.", "Alone, the slab of NiSi₃P₄ has states deep in its gap, as a face that isn't fully reconstructed does. Its bare levels, the dipole and the work may therefore be far from a real surface's, and so may the line-up where the crystals hardly bond.", "The joined cell has next to no gap in r²SCAN, so the offsets depend on how the states there are filled.", "The joined cell has rearranged, moving an atom of Ba in Ba₄Sb₂O by 2.4 Å and an atom of Si in NiSi₃P₄ by 2.3 Å, and another search could end elsewhere.", "The crystals have begun to react or mix, and the values include that. These atoms have lost at least half of their shortest bonds to their own crystal, and are bonded to the other: 1 Ba of Ba₄Sb₂O (from O to Ni).", "Alone, the slab of NiSi₃P₄ has rearranged, moving an atom of Si by 1.2 Å. Its bare levels are that slab's, and the work is measured against it."]}, "run_times": ["structure search with the learned potential PET-MAD and D3 (114 atoms): 312 s on 16 vCPUs (AMD EPYC).", "r²SCAN+rVV10 potentials and edges of a bulk crystal in our DFT code, 2 runs (7 to 8 atoms): 7 s each on 16 vCPUs (AMD EPYC, Intel Xeon).", "HSE06 band edges of a bulk crystal in our DFT code, 2 runs (7 to 8 atoms): 7 to 8 s each on 16 vCPUs (AMD EPYC).", "r²SCAN+rVV10 relaxation of a slab in our DFT code, 5 runs (42 to 114 atoms): 63 to 1,066 s each on 16 vCPUs (AMD EPYC, Intel Xeon).", "r²SCAN+rVV10 single point of a slab in our DFT code, 5 runs (42 to 114 atoms): 26 to 220 s each on 16 vCPUs (AMD EPYC, Intel Xeon)."]}